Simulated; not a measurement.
{"series": "Adsorption of Hhfac on hydroxylated HfO₂", "what_changes": "its form and face", "about": "These values are gathered from the members' own records, and the series may have further members that aren't given here. A pair of members is compared in the methods that have both. The methods disagree on it if two put it in opposite orders, each by more than any stated margin, and it's otherwise too close to tell if one is within that margin. Signs are counted likewise. A percentage is null where the mean size is within the margin. Agreement between methods doesn't show that they're right.", "quantities": [{"quantity": "adsorption energy, in eV", "methods_and_checks": ["Plane-wave PAW DFT, with one adsorbate in a periodic slab's cell. A learned potential proposed the poses, r²SCAN+rVV10 relaxed the best, and the other functionals took its lowest structure, which they relaxed again on metals and left as it was elsewhere, so another form may be lower in them. Each value is for the lowest structure found in which the adsorbate stays whole, counted from the clean slab and the free adsorbate, and is negative for binding. A member that reacted in every start, or in effect in its lowest structure, is missing. Reactions weren't searched for and no barrier was calculated, so a member with no remark on a lower product may be only metastable too. Members can also differ in their cell, as each one's coverage shows, and unlike surfaces in their slab's thickness and in how fully they're ended."], "members": [{"member": "hydroxylated monoclinic HfO₂(-111), with 2.3 terminal OH and 2.3 bridging OH per nm²", "note": "0.8 per nm²; O bonded to the surface's Hf at 2.11 Å, hydrogen-bonded, with 1 Hf–O and 1 O–H bonds of the slab opened; the search also met a lower product of a reaction, at -2.26 eV in r²SCAN+rVV10; its class is unchecked against measurements", "r²SCAN+rVV10": -1.79, "rev-vdW-DF2": -1.26, "RPBE-D3": -0.78, "HSE06-D3": -1.69, "ωB97M-V": -1.99}, {"member": "hydroxylated monoclinic HfO₂(001), with 7.6 bridging OH per nm²", "note": "0.9 per nm²; O bonded to the surface's Hf at 2.18 Å, hydrogen-bonded; the search also met a lower product of a reaction, at -1.64 eV in r²SCAN+rVV10; its class is unchecked against measurements", "r²SCAN+rVV10": -1.2, "rev-vdW-DF2": -0.68, "RPBE-D3": -0.13, "HSE06-D3": -1.07, "ωB97M-V": -1.41}, {"member": "amorphous HfO₂ with 6.7 OH per nm²", "note": "0.8 per nm²; O bonded to the surface's Hf at 2.17 Å, with 1 Hf–O and 1 O–H bonds of the slab opened, reaching below the outermost atoms; the search also met a lower product of a reaction, at -1.82 eV in r²SCAN+rVV10; its class is unchecked against measurements", "r²SCAN+rVV10": -1.44, "rev-vdW-DF2": -0.91, "RPBE-D3": -0.44, "HSE06-D3": -1.21, "ωB97M-V": -1.63}], "agreement": {"margin": 0.05, "all methods": {"on_each_member's_sign": {"agree": 3, "disagree": 0}, "on_each_pair's_order": {"agree": 3, "disagree": 0}}, "rev-vdW-DF2 against r²SCAN+rVV10": {"on_each_member's_sign": {"agree": 3, "disagree": 0}, "on_each_pair's_order": {"agree": 3, "disagree": 0}, "mean_difference": 0.527, "mean_absolute_difference_as_percent_of_the_mean_size": 35.7, "mean_absolute_difference_in_changes_between_members_as_percent_of_their_mean_size": 1.7}, "RPBE-D3 against r²SCAN+rVV10": {"on_each_member's_sign": {"agree": 3, "disagree": 0}, "on_each_pair's_order": {"agree": 3, "disagree": 0}, "mean_difference": 1.03, "mean_absolute_difference_as_percent_of_the_mean_size": 69.5, "mean_absolute_difference_in_changes_between_members_as_percent_of_their_mean_size": 11.9}, "HSE06-D3 against r²SCAN+rVV10": {"on_each_member's_sign": {"agree": 3, "disagree": 0}, "on_each_pair's_order": {"agree": 3, "disagree": 0}, "mean_difference": 0.153, "mean_absolute_difference_as_percent_of_the_mean_size": 10.4, "mean_absolute_difference_in_changes_between_members_as_percent_of_their_mean_size": 22.0}, "ωB97M-V against r²SCAN+rVV10": {"on_each_member's_sign": {"agree": 3, "disagree": 0}, "on_each_pair's_order": {"agree": 3, "disagree": 0}, "mean_difference": -0.2, "mean_absolute_difference_as_percent_of_the_mean_size": 13.5, "mean_absolute_difference_in_changes_between_members_as_percent_of_their_mean_size": 3.4}}}]}